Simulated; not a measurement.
{"formula": "K2LiEuI6", "space_group": "Fm-3m", "property": "magnetic ground state among collinear orders", "method": {"name": "r²SCAN+rVV10", "program": "dft", "known_error": "On compounds whose moments are Eu's in our tests, it told rightly whether a magnet has a net moment or is an antiferromagnet in 40 of 65, gave a net moment to 25 of the 51 antiferromagnets, and gave moments to all 6 that have no magnetic order. Its competing phases and elements may have used any of our builds. Put on one zero, their energies agreed within 0.13 meV per atom in nine of ten, but about one magnetic run in fifty ended in another state."}, "notes": ["The moments are spins alone, and a site's is that within a sphere whose radius is about 0.4 of its atom's shortest bond.", "The values with spin–orbit coupling rest on a further run, with no atom moved and the spins started along c. All the others leave it out.", "The polarisation is averaged over about 0.1 eV.", "r²SCAN can make the volume of a compound of divalent Eu 5% too small."], "caution": "Some of these results are doubtful; see the notes after them.", "structure": {"cell": {"a": 11.871}, "sites": [["K", "8c", 0.25, 0.25, 0.25], ["Li", "4a", 0, 0, 0], ["Eu", "4b", 0.5, 0.5, 0.5], ["I", "24e", 0.2422, 0, 0]], "relaxed_in": "r²SCAN+rVV10", "starting_structure": "a guess, made by putting other elements into a known structure and scaling its cell"}, "values": {"magnetic_order": "ferromagnetic", "kind_of_order_is_decided_in_this_method": true, "net_moment_μB_per_formula_unit": 6.03, "magnetisation_T": 0.17, "site_moments_μB": {"Eu": 6.45, "I": -0.06}, "spin_polarisation_at_fermi_level_percent": 73, "with_spin_orbit": {"sizes_of_spin_moments_μB": {"Eu": 6.44}, "net_spin_moment_μB_per_formula_unit": 6.15}, "without_it_on_the_same_k_points": {"sizes_of_spin_moments_μB": {"Eu": 6.46}, "net_spin_moment_μB_per_formula_unit": 6.04}, "list_of_orders_from_another_structure_or_filling": [{"order": "parallel spins", "energy_meV_per_magnetic_atom": 0}, {"order": "spins opposed in 1/3 of the Eu–Eu pairs at 8.33 Å", "energy_meV_per_magnetic_atom": 5.8}, {"order": "spins opposed in all of the Eu–Eu pairs at 8.33 Å", "energy_meV_per_magnetic_atom": 12.7}]}, "ground_state": {"method": "r²SCAN+rVV10", "program": "dft", "energy_above_hull_meV_per_atom": 99}, "notes_on_the_results": {"notes": ["By their coarse meshes of k-points, the list's energies can be several meV off.", "The runs in the list of orders had another structure, spin state or filling of the orbitals than the ground state, so their energies don't measure the coupling of its spins.", "This is the lowest state found from ten collinear starts. The list's distances and energies, per Eu, are from rougher runs with fewer k-points, on one structure close to the final one. With the two compared states relaxed and with the full k-points, the best other state lies 5.0 meV per Eu higher.", "Parallel spins gain 59 meV per Eu on leaving the crystal's symmetry, under which the electrons share a degenerate level's orbitals equally. That comes from filling some of those orbitals rather than others, together with the distortion, and mostly from the filling if the atoms hardly move.", "A distortion to a lower symmetry strains the crystal by up to 1.5%, which is averaged out in the structure that is given.", "The minority spin has a gap of 3.78 eV, with the Fermi level within 0.05 eV of its lower edge. r²SCAN puts europium's filled 4f states too high, which often closes a gap, and then makes its magnetic order and spin polarisation unreliable. In that functional the crystal's electrons nearly fill whole bands, so the real one may well be a semiconductor.", "r²SCAN+rVV10 can choose the wrong magnetic order in a metal."]}}